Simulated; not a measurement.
{"material": "Immm RbO(011) on P-1 In₄Sn₃O₁₂(001)", "family": "junctions of semiconductors and insulators", "design": {"substrate": "In4Sn3O12", "film": "RbO", "fit": 1}, "method": "One abrupt interface between two stoichiometric slabs in vacuum, at 0 K, with the film strained to the substrate. Indices are on the axes of each space group's standard setting. Each crystal was relaxed beforehand in r²SCAN+rVV10 in VASP. The learned potential PET-MAD ranked its faces and endings, and with D3 chose the arrangement, and but for magnetic metals and some other magnets set the film's thinning and inner displacements and each slab's far face, which DFT holds as they are. r²SCAN+rVV10 in our DFT code (PAW, 480 eV, dipole correction) relaxed up to 6 Å on each side of the interface, and the same atoms of each slab alone, for up to three pairs of endings. The values are those of the pair with the highest work of separation less the cost of its two cuts, which is the potential's less what the bare slabs gain in DFT. Band edges are those of the unstrained bulk crystals in HSE06, plus any spin–orbit shift from r²SCAN in VASP, lined up by the atoms' potentials in each slab's middle, and followed to the interface along any field there.", "check_against_measurements": {"summary": "The valence offsets were compared with published measurements on 103 pairs, whatever face was measured, and the conduction offsets on 40, many of them derived from measured gaps. They were 0.91 and 0.93 eV off (root mean square). Half of the valence offsets were within 0.38 eV, but 19 missed by over 1 eV, and the worst by 3.9 eV. Sorted afterwards, those with a face that is said to be made neutral by a partly filled plane, or with a warning of a field, did no better than predicting no change, and those with a gap of over 6 eV were about 1.2 eV off. The work and the dipole are unchecked. About a fifth of the library was added after this comparison: most of its magnets, ordered alloys and semimetals, every crystal of over 24 atoms, and those with Pr, Nd or a noble gas.", "properties": {"valence offset": {"bar": "missed, with a mean error in a change of 0.92 eV, against a bar of 0.35 and 1.76 for predicting no change", "least_change_taken_as_resolved": "0.95 eV"}, "conduction offset": {"bar": "missed, with a mean error in a change of 0.70 eV, against a bar of 0.35 and 1.42 for predicting no change", "least_change_taken_as_resolved": "0.95 eV"}}}, "known_limit": "Our DFT code often warns that a k-mesh, which is shifted off Γ, lacks the crystal's symmetry. For 107 bulk crystals with that warning, the HSE06 gaps were within 0.1 eV of VASP's. Its effect on the slabs is untested.", "warnings": ["Only those faces of In₄Sn₃O₁₂ that have small cells were tried, so it may have one of lower energy.", "In₄Sn₃O₁₂ is an ordered cell, which stands for a crystal whose mixed atoms are usually disordered.", "Nothing tests how far the two crystals would react in time, or whether this interface could be grown. Other faces, endings or oxygen contents can give very different values."], "caution": "Some of these results are doubtful; see the notes after them.", "substrate": {"formula": "In4Sn3O12", "space_group": "P-1", "lattice_lengths_A": [6.178, 6.266, 12.492], "face": "(001)", "cells_in_the_ending": 1, "outer_planes_before_relaxing": "InO, O at 0.5 Å, SnO at 1.3 Å, InO₂ at 1.9 Å (the cut goes through a plane of InO₂, and leaves it partly filled, with InO)", "on_the_relaxed_bare_face": "each element's outermost atom lies at a depth of 0.0 Å for O, 0.6 Å for In and 1.4 Å for Sn", "hse06_gap_eV": 2.78, "r2scan_rvv10_gap_without_spin_orbit_coupling_eV": 1.78, "spin_orbit_coupling_included": true, "bare_ionisation_energy_eV": 8.51, "bare_electron_affinity_eV": 5.73}, "film": {"formula": "RbO", "space_group": "Immm", "lattice_lengths_A": [4.14, 5.951, 7.025], "face": "(011)", "cells_in_the_ending": 1, "outer_planes_before_relaxing": "Rb, O at 0.5 Å, O at 1.7 Å, Rb at 2.2 Å", "on_the_relaxed_bare_face": "each element's outermost atom lies at a depth of 0.0 Å for Rb and 0.6 Å for O", "note": "The lattice lengths are the unstrained crystal's, and the bare levels the strained film's.", "hse06_gap_eV": 3.5, "r2scan_rvv10_gap_without_spin_orbit_coupling_eV": 2.21, "spin_orbit_coupling_included": true, "bare_ionisation_energy_eV": 2.65, "bare_electron_affinity_eV": -0.85}, "fit": "4 cells of RbO(011) on 2 of In₄Sn₃O₁₂(001), with [100] along [110], in 76.4 Å² and 216 atoms; the film is strained by +3.1% and −2.8% in the plane and −0.2% along its normal", "values": {"valence_offset_eV": 2.61, "conduction_offset_eV": 3.33, "work_of_separation_J_per_m2": 1.0, "shortest_distance_across_A": 2.12, "interface_dipole_eV": -3.24, "alignment": "staggered (type II), with the lower conduction edge in In₄Sn₃O₁₂ and the higher valence edge in RbO"}, "standard_errors": {"work_of_separation_J_per_m2": 0.07, "valence_offset_eV": 0.28, "conduction_offset_eV": 0.28, "interface_dipole_eV": 0.2, "shortest_distance_across_A": 0.01}, "definitions": {"valence_offset_eV": "The film's valence edge less the substrate's.", "conduction_offset_eV": "The film's conduction edge less the substrate's.", "work_of_separation_J_per_m2": "The energy to part the interface into two relaxed slabs, with the film still strained.", "shortest_distance_across_A": "The shortest distance between an atom of the substrate and one of the film.", "interface_dipole_eV": "How far joining raises the film's levels against the substrate's, from where a common vacuum level puts them.", "standard_errors": "Rough allowances for tied endings, a field in a slab, charge in r²SCAN's bands or a semimetal's gap on the k-mesh. They aren't statistical, and leave out the method's own error."}, "search": ["the learned potential PET-MAD, with D3's dispersion, relaxed 48 placings of 3 pairs of endings, and has a work of separation of 1.23 J/m² for this one", "In₄Sn₃O₁₂ ends, before relaxing and in one cell of its face, in InO, O at 0.5 Å, SnO at 1.3 Å, InO₂ at 1.9 Å (the cut goes through a plane of InO₂, and leaves it partly filled, with InO)", "RbO ends, before relaxing and in one cell of its face, in Rb, O at 0.5 Å, O at 1.7 Å, Rb at 2.2 Å"], "other_endings": ["in the same DFT with In₄Sn₃O₁₂ ending in SnO₂, InO at 0.6 Å, O at 1.4 Å, InO at 1.9 Å, which ranks 0.03 J/m² behind: valence offset +2.21 eV, conduction offset +2.93 eV, dipole −3.31 eV and work of separation 0.85 J/m², with a bare ionisation energy of 8.17 eV for In₄Sn₃O₁₂ and O–Sn nearest across (its joined cell's furthest atom, of O, moved 1.14 Å; less sure, for charge in r²SCAN's own bands)", "in the same DFT with In₄Sn₃O₁₂ ending in InO₂, SnO at 0.7 Å, O at 1.5 Å, InO at 1.9 Å, which ranks 0.15 J/m² behind: valence offset +2.24 eV, conduction offset +2.96 eV, dipole −3.37 eV and work of separation 0.86 J/m², with a bare ionisation energy of 8.27 eV for In₄Sn₃O₁₂ and O–In nearest across (its joined cell's furthest atom, of Rb, moved 0.68 Å; less sure, for charge in r²SCAN's own bands)", "another pair of endings ties with the first, in this ranking or in the potential's alone, so its values could have come first"], "bonding": "shortest distance across 2.12 Å (O–In, the film's atom first); contacts within 1.17 times their covalent radii and 0.7 Å of both atoms' shortest: O–In 2.6 per nm² at 2.12–2.14 Å, Rb–O 11.8 per nm² at 2.62–3.24 Å, Rb–In 1.3 per nm² at 3.44 Å", "structure": {"cell_A": [[5.167, 6.184, 0.0], [-7.189, 6.184, 0.0], [0.0, 0.0, 56.0]], "symbols": "O Sn O O In O In O Sn O O O O Sn O In O In O O Sn O O In O O Sn In O O O O In Sn O O In O O Sn O O In O In O Sn O O O O Sn O In O In O O Sn O O In O O Sn In O O O O In Sn O O In O O Sn O O In O In O Sn O O O O Sn O In O In O O Sn O O In O O Sn In O O O O In Sn O O In O O Sn O O In O In O Sn O O O O Sn O In O In O O Sn O O In O O Sn In O O O O In Sn O O In O Rb O O Rb Rb O O Rb Rb O O Rb Rb O O Rb Rb O O Rb Rb O O Rb Rb O O Rb Rb O O Rb Rb O O Rb Rb O O Rb Rb O O Rb Rb O O Rb Rb O O Rb Rb O O Rb Rb O O Rb Rb O O Rb", "substrate_atoms": 152, "positions_from_the_learned_potential_A": [[3.1, 6.32, 7.15], [-3.0, 8.09, 7.89], [-2.39, 9.96, 8.04], [-4.88, 8.78, 7.92], [2.4, 4.72, 8.33], [0.56, 5.73, 8.7], [-5.89, 7.66, 9.49], [-1.86, 7.79, 9.53], [-0.6, 4.45, 9.89], [3.56, 5.1, 10.05], [1.19, 3.54, 10.15], [-4.29, 7.72, 11.01], [-6.66, 6.22, 11.11], [-2.49, 6.83, 11.24], [-2.27, 9.67, 11.64], [2.75, 3.62, 11.7], [2.52, 5.56, 12.49], [-5.51, 6.76, 12.79], [1.41, 2.71, 13.06], [-1.88, 7.4, 13.13], [-0.5, 3.19, 13.57], [-0.28, 5.2, 13.95], [-3.45, 9.75, 14.19], [3.54, 5.77, 14.38], [-4.48, 7.01, 14.7], [0.32, 2.93, 15.45], [-4.79, 8.86, 15.51], [0.42, 5.59, 15.99], [2.31, 4.69, 16.17], [-1.66, 6.21, 16.17], [-5.54, 7.51, 17.06], [-3.33, 9.03, 17.07], [-1.44, 8.13, 17.25], [3.76, 4.86, 17.73], [-0.33, 4.61, 17.78], [-2.72, 6.71, 18.53], [-4.57, 7.95, 18.85], [2.43, 3.97, 19.04], [0.27, 2.34, 19.29], [0.49, 4.35, 19.67], [-5.32, 6.32, 20.11], [-2.43, 11.01, 20.18], [-1.69, 6.97, 20.44], [-3.55, 8.16, 20.75], [-3.77, 10.1, 21.52], [1.24, 4.09, 21.59], [-4.7, 6.85, 22.03], [0.48, 1.33, 22.13], [3.3, 6.0, 22.18], [-2.24, 10.14, 23.13], [-4.58, 8.62, 23.18], [0.6, 3.1, 23.28], [0.83, 5.86, 23.73], [4.83, 6.03, 23.79], [-1.57, 7.97, 24.56], [-3.43, 9.17, 24.87], [3.49, 5.13, 25.14], [1.21, 3.63, 25.21], [1.57, 5.63, 25.61], [-4.33, 7.59, 26.08], [-0.35, 6.04, 26.19], [0.41, 2.05, 26.44], [-2.49, 9.41, 26.84], [2.38, 5.14, 27.46], [-2.78, 11.34, 27.35], [-3.77, 8.01, 28.19], [-1.88, 7.1, 28.21], [1.34, 2.38, 28.24], [-3.84, 9.68, 29.63], [-0.51, 5.06, 28.93], [1.47, 4.36, 29.2], [0.62, 1.03, 29.74], [-4.6, 6.62, 29.7], [0.37, 2.93, 30.7], [-2.34, 10.36, 30.84], [-1.05, 6.31, 31.33], [-3.08, 6.32, 7.15], [-1.98, 1.91, 7.89], [-1.38, 3.78, 8.04], [1.3, 8.78, 7.92], [-3.78, 4.72, 8.33], [-5.62, 5.73, 8.7], [0.29, 7.66, 9.49], [-0.85, 1.6, 9.53], [-1.61, 10.64, 9.89], [-2.62, 5.1, 10.05], [0.18, 9.73, 10.15], [1.88, 7.72, 11.01], [-0.49, 6.22, 11.11], [3.69, 6.83, 11.24], [-1.26, 3.48, 11.64], [-3.43, 3.62, 11.7], [-3.66, 5.56, 12.49], [0.67, 6.76, 12.79], [0.4, 8.9, 13.06], [-0.87, 1.21, 13.13], [-1.51, 9.38, 13.57], [-1.29, 11.39, 13.95], [-2.44, 3.56, 14.19], [-2.63, 5.77, 14.38], [1.7, 7.01, 14.7], [-0.7, 9.11, 15.45], [1.39, 8.86, 15.51], [-5.76, 5.59, 15.99], [-3.87, 4.69, 16.17], [4.52, 6.21, 16.17], [0.64, 7.51, 17.06], [-2.32, 2.85, 17.07], [-0.43, 1.95, 17.25], [-2.41, 4.86, 17.73], [-1.34, 10.79, 17.78], [3.46, 6.71, 18.53], [1.61, 7.95, 18.85], [-3.75, 3.97, 19.04], [-0.74, 8.52, 19.29], [-0.52, 10.53, 19.67], [0.86, 6.32, 20.11], [-1.42, 4.83, 20.18], [-0.68, 0.78, 20.44], [2.63, 8.16, 20.75], [-2.76, 3.92, 21.52], [0.23, 10.27, 21.59], [1.47, 6.85, 22.03], [-0.53, 7.51, 22.13], [-2.87, 6.0, 22.18], [-1.23, 3.95, 23.13], [1.6, 8.62, 23.18], [-0.41, 9.29, 23.28], [-5.35, 5.86, 23.73], [-1.34, 6.03, 23.79], [-0.55, 1.79, 24.56], [-2.42, 2.99, 24.87], [-2.69, 5.13, 25.14], [0.2, 9.81, 25.21], [-4.62, 5.62, 25.61], [1.86, 7.6, 26.09], [-6.55, 6.05, 26.19], [-0.58, 8.23, 26.44], [-1.49, 3.22, 26.88], [-3.78, 5.11, 27.45], [-1.76, 5.17, 27.32], [2.42, 8.01, 28.26], [-0.89, 0.9, 28.26], [0.37, 8.57, 28.23], [-2.87, 3.47, 29.81], [-1.51, 11.25, 28.92], [-4.69, 4.39, 29.22], [-0.39, 7.24, 29.71], [1.56, 6.59, 29.79], [-0.66, 9.13, 30.58], [-1.29, 4.27, 30.86], [-7.11, 6.15, 31.35], [-3.18, 6.96, 48.85], [1.78, 2.71, 48.31], [-3.85, 4.88, 47.14], [-6.03, 6.78, 46.61], [-3.92, 4.96, 44.31], [-6.11, 6.85, 43.78], [-1.94, 5.94, 42.6], [-4.15, 7.82, 42.08], [-2.03, 6.0, 39.77], [-4.23, 7.89, 39.25], [-4.95, 8.52, 38.07], [-4.84, 5.85, 37.5], [-4.95, 8.71, 34.8], [-3.56, 6.5, 35.14], [-4.82, 5.85, 34.7], [-3.65, 7.01, 32.24], [1.7, 5.41, 48.85], [-0.52, 7.35, 48.31], [1.03, 3.33, 47.14], [-1.14, 5.24, 46.61], [0.97, 3.41, 44.31], [-1.23, 5.3, 43.78], [2.94, 4.39, 42.6], [0.74, 6.28, 42.08], [2.85, 4.45, 39.77], [0.66, 6.34, 39.25], [-0.06, 6.97, 38.07], [0.07, 4.31, 37.48], [-1.02, 6.68, 34.28], [-0.6, 3.99, 33.85], [-1.81, 4.1, 32.97], [1.63, 5.27, 32.5], [-0.6, 10.05, 48.85], [4.37, 5.8, 48.31], [-1.27, 7.97, 47.14], [-3.45, 9.87, 46.61], [-1.33, 8.05, 44.31], [-3.53, 9.94, 43.78], [0.64, 9.03, 42.6], [-1.57, 10.91, 42.08], [0.55, 9.09, 39.77], [-1.65, 10.98, 39.25], [-2.36, 11.61, 38.07], [-2.25, 8.79, 37.49], [-2.24, 11.43, 34.92], [-2.25, 9.09, 33.65], [-3.2, 9.83, 32.78], [0.52, 9.46, 32.89], [-0.88, 2.32, 48.85], [-3.1, 4.26, 48.31], [3.62, 6.42, 47.14], [1.44, 8.33, 46.61], [3.55, 6.51, 44.31], [1.36, 8.39, 43.78], [0.36, 1.3, 42.6], [-1.85, 3.18, 42.08], [0.27, 1.36, 39.77], [-1.93, 3.25, 39.25], [-2.65, 3.88, 38.07], [2.57, 7.28, 37.41], [-2.9, 3.91, 35.44], [2.51, 6.29, 34.87], [1.65, 7.43, 34.48], [-1.24, 1.54, 32.97]], "relaxed_positions_A": [[3.1, 6.32, 7.15], [-3.0, 8.09, 7.89], [-2.39, 9.96, 8.04], [-4.88, 8.78, 7.92], [2.4, 4.72, 8.33], [0.56, 5.73, 8.7], [-5.89, 7.66, 9.49], [-1.86, 7.79, 9.53], [-0.6, 4.45, 9.89], [3.56, 5.1, 10.05], [1.19, 3.54, 10.15], [-4.29, 7.72, 11.01], [-6.66, 6.22, 11.11], [-2.49, 6.83, 11.24], [-2.27, 9.67, 11.64], [2.75, 3.62, 11.7], [2.52, 5.56, 12.49], [-5.51, 6.76, 12.79], [1.41, 2.71, 13.06], [-1.88, 7.4, 13.13], [-0.5, 3.19, 13.57], [-0.28, 5.2, 13.95], [-3.45, 9.75, 14.19], [3.54, 5.77, 14.38], [-4.48, 7.01, 14.7], [0.32, 2.93, 15.45], [-4.79, 8.86, 15.51], [0.42, 5.59, 15.99], [2.31, 4.69, 16.17], [-1.66, 6.21, 16.17], [-5.54, 7.51, 17.06], [-3.33, 9.03, 17.07], [-1.44, 8.13, 17.25], [3.76, 4.86, 17.73], [-0.33, 4.61, 17.78], [-2.72, 6.71, 18.53], [-4.57, 7.95, 18.85], [2.43, 3.97, 19.04], [0.27, 2.34, 19.29], [0.49, 4.35, 19.67], [-5.32, 6.32, 20.11], [-2.43, 11.01, 20.18], [-1.69, 6.97, 20.44], [-3.55, 8.16, 20.75], [-3.77, 10.1, 21.52], [1.24, 4.09, 21.59], [-4.7, 6.85, 22.03], [0.48, 1.33, 22.13], [3.3, 6.0, 22.18], [-2.24, 10.14, 23.13], [-4.58, 8.62, 23.18], [0.6, 3.1, 23.28], [0.83, 5.86, 23.73], [4.83, 6.03, 23.79], [-1.57, 7.97, 24.56], [-3.43, 9.17, 24.87], [3.49, 5.13, 25.14], [1.21, 3.63, 25.21], [1.58, 5.63, 25.62], [-4.32, 7.58, 26.08], [-0.36, 6.03, 26.17], [0.41, 2.04, 26.45], [-2.48, 9.41, 26.83], [2.38, 5.14, 27.46], [-2.77, 11.32, 27.39], [-3.75, 8.0, 28.2], [-1.86, 7.1, 28.21], [1.36, 2.39, 28.23], [-3.77, 9.74, 29.54], [-0.48, 5.06, 28.93], [1.5, 4.37, 29.22], [0.65, 1.05, 29.74], [-4.58, 6.63, 29.74], [0.43, 2.96, 30.66], [-2.32, 10.37, 30.87], [-1.05, 6.32, 31.32], [-3.08, 6.32, 7.15], [-1.98, 1.91, 7.89], [-1.38, 3.78, 8.04], [1.3, 8.78, 7.92], [-3.78, 4.72, 8.33], [-5.62, 5.73, 8.7], [0.29, 7.66, 9.49], [-0.85, 1.6, 9.53], [-1.61, 10.64, 9.89], [-2.62, 5.1, 10.05], [0.18, 9.73, 10.15], [1.88, 7.72, 11.01], [-0.49, 6.22, 11.11], [3.69, 6.83, 11.24], [-1.26, 3.48, 11.64], [-3.43, 3.62, 11.7], [-3.66, 5.56, 12.49], [0.67, 6.76, 12.79], [0.4, 8.9, 13.06], [-0.87, 1.21, 13.13], [-1.51, 9.38, 13.57], [-1.29, 11.39, 13.95], [-2.44, 3.56, 14.19], [-2.63, 5.77, 14.38], [1.7, 7.01, 14.7], [-0.7, 9.11, 15.45], [1.39, 8.86, 15.51], [-5.76, 5.59, 15.99], [-3.87, 4.69, 16.17], [4.52, 6.21, 16.17], [0.64, 7.51, 17.06], [-2.32, 2.85, 17.07], [-0.43, 1.95, 17.25], [-2.41, 4.86, 17.73], [-1.34, 10.79, 17.78], [3.46, 6.71, 18.53], [1.61, 7.95, 18.85], [-3.75, 3.97, 19.04], [-0.74, 8.52, 19.29], [-0.52, 10.53, 19.67], [0.86, 6.32, 20.11], [-1.42, 4.83, 20.18], [-0.68, 0.78, 20.44], [2.63, 8.16, 20.75], [-2.76, 3.92, 21.52], [0.23, 10.27, 21.59], [1.47, 6.85, 22.03], [-0.53, 7.51, 22.13], [-2.87, 6.0, 22.18], [-1.23, 3.95, 23.13], [1.6, 8.62, 23.18], [-0.41, 9.29, 23.28], [-5.35, 5.86, 23.73], [-1.34, 6.03, 23.79], [-0.55, 1.79, 24.56], [-2.42, 2.99, 24.87], [-2.69, 5.13, 25.14], [0.2, 9.81, 25.21], [-4.61, 5.62, 25.63], [1.86, 7.59, 26.08], [-6.56, 6.03, 26.19], [-0.58, 8.22, 26.45], [-1.48, 3.22, 26.86], [-3.78, 5.13, 27.47], [-1.75, 5.16, 27.35], [2.43, 8.01, 28.27], [-0.87, 0.91, 28.24], [0.38, 8.58, 28.23], [-2.81, 3.51, 29.72], [-1.46, 11.26, 28.92], [-4.66, 4.41, 29.25], [-0.36, 7.26, 29.72], [1.57, 6.6, 29.78], [-0.62, 9.16, 30.58], [-1.26, 4.27, 30.88], [-7.18, 6.2, 31.31], [-3.27, 6.9, 48.77], [1.7, 2.66, 48.23], [-3.94, 4.82, 47.06], [-6.11, 6.73, 46.53], [-4.0, 4.91, 44.23], [-6.2, 6.8, 43.7], [-2.03, 5.88, 42.52], [-4.23, 7.77, 42.0], [-2.12, 5.94, 39.69], [-4.32, 7.83, 39.17], [-5.03, 8.47, 37.99], [-4.9, 5.77, 37.48], [-4.89, 8.77, 34.97], [-3.58, 6.49, 35.12], [-4.88, 5.93, 34.7], [-3.61, 7.03, 32.33], [1.62, 5.36, 48.77], [-0.6, 7.29, 48.23], [0.95, 3.28, 47.06], [-1.23, 5.18, 46.53], [0.88, 3.36, 44.23], [-1.31, 5.25, 43.7], [2.86, 4.34, 42.52], [0.65, 6.22, 42.0], [2.77, 4.4, 39.69], [0.57, 6.29, 39.17], [-0.15, 6.92, 37.99], [-0.01, 4.25, 37.45], [-0.97, 6.71, 34.47], [-0.59, 4.08, 33.78], [-1.82, 4.05, 32.92], [1.64, 5.3, 32.53], [-0.68, 9.99, 48.77], [4.28, 5.75, 48.23], [-1.35, 7.91, 47.06], [-3.53, 9.82, 46.53], [-1.42, 8.0, 44.23], [-3.61, 9.89, 43.7], [0.55, 8.97, 42.52], [-1.65, 10.86, 42.0], [0.46, 9.04, 39.69], [-1.73, 10.92, 39.17], [-2.45, 11.56, 37.99], [-2.33, 8.71, 37.48], [-2.26, 11.38, 35.08], [-2.22, 9.09, 33.65], [-3.16, 9.86, 32.78], [0.54, 9.44, 32.93], [-0.97, 2.26, 48.77], [-3.19, 4.2, 48.23], [3.53, 6.37, 47.06], [1.35, 8.28, 46.53], [3.47, 6.45, 44.23], [1.27, 8.34, 43.7], [0.27, 1.25, 42.52], [-1.93, 3.13, 42.0], [0.18, 1.31, 39.69], [-2.01, 3.2, 39.17], [-2.73, 3.83, 37.99], [2.48, 7.24, 37.38], [-2.87, 3.92, 35.41], [2.47, 6.27, 34.84], [1.69, 7.45, 34.39], [-1.06, 1.53, 33.16]], "largest_force_eV_per_A": 0.052}, "notes_on_the_results": {"warnings": ["The slab of In₄Sn₃O₁₂ carries a field, by which its levels are put 0.24 eV lower at the interface than in its middle. The values are less sure for that.", "In₄Sn₃O₁₂'s bare levels, and so the dipole, are those of its partly filled plane, and may be far from a real surface's. So may the line-up, where the crystals hardly bond.", "The slab of RbO carries a field, by which its levels are put 0.14 eV higher at the interface than in its middle. The values are less sure for that.", "In r²SCAN's narrower gaps the two crystals' bands overlap, so charge that passes between them may make the offsets too small.", "The joined cell has rearranged, moving an atom of O in RbO by 1.7 Å, and another search could end elsewhere."]}, "run_times": ["structure search with the learned potential PET-MAD and D3 (216 atoms): 806 s on 16 vCPUs (Intel Xeon).", "r²SCAN+rVV10 potentials and edges of a bulk crystal in our DFT code, 2 runs (4 to 38 atoms): 5 to 14 s each on 16 vCPUs (AMD EPYC).", "HSE06 band edges of a bulk crystal in our DFT code (38 atoms): 17 s on 60 vCPUs (AMD EPYC).", "HSE06 band edges of a bulk crystal in our DFT code (4 atoms): 6 s on 16 vCPUs (AMD EPYC).", "r²SCAN+rVV10 relaxation of a slab in our DFT code, 7 runs (64 to 216 atoms): 41 to 1,766 s each on 16 vCPUs (AMD EPYC, Intel Xeon).", "r²SCAN+rVV10 single point of a slab in our DFT code, 7 runs (64 to 216 atoms): 26 to 306 s each on 16 vCPUs (AMD EPYC, Intel Xeon)."]}